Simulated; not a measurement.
{"series": "Clusters of 6 atoms on α-cristobalite SiO₂(101) with 4.9 NH₂ per nm²", "what_changes": "the metal", "about": "These values are gathered from the members' own records, and the series may have further members that aren't given here. A pair of members is compared in the methods that have both. The methods disagree on it if two put it in opposite orders, each by more than any stated margin, and it's otherwise too close to tell if one is within that margin. Signs are counted likewise. A percentage is null where the mean size is within the margin. Agreement between methods doesn't show that they're right.", "quantities": [{"quantity": "heaped less flat, for the whole cluster (positive if flat is lower), in eV", "methods_and_checks": ["Slab DFT in our DFT code, on the lowest flat and heaped clusters that a search with learned potentials and DFT found. Each semilocal method relaxed those, and any hybrid's or VASP's values are single points. A positive binding is a gain. One that breaks or much stretches a bond of the slab counts as reacted, and is used only where no other was found, or where most clusters react. A cluster is heaped if an atom sits on top of others, or stands over 1.2 Å above one and clearly further from the slab, so an upright one counts. Any other is called flat, and can be tilted, puckered or even three-dimensional. Either may be a saddle. This method missed our own marks against measurements. In r²SCAN+rVV10, dimers' binding on metals had a median error of 47% (0.09 eV; always guessing the measured median gives 34%), too strong in 6 of 14, with the right sign in 10 of 11 changes over 0.1 eV. Lone atoms' binding, nearly all on metals, had a median error of 26% (0.53 eV; always guessing the measured median gives 15%), too strong in 21 of 26, with the right sign in 48 of 62 changes over 0.1 eV. Whether the flat cluster of six is the lower gave the observed wetting in 50 of 59 pairs, and wrongly said 'wets' in 9 and 'does not wet' in 0, while guessing that metals alone are wetted gets 50. No nitride, silica or passivated face was among these. The search can miss a form's lowest cluster, and the slab, its mesh or a sheet's cell can be too small. A search of twice the effort from another seed, on 25 random pairs whose surface mostly stays intact, ended over 0.1 eV lower for 8 of 129 structures and as much higher for 1 (by at most 1.2 eV, or 11% of that one's binding against free atoms). It found 6 forms that the first hadn't, and missed 3. With a denser mesh (and a metal one layer thicker) or a wider sheet, the binding per atom of 12 clusters of four against free atoms moved by at most 0.09 eV (2%). Heaped less flat moved by at most 0.11 eV (10% of its mean size), but for one case whose new search missed the lowest heap, by 2.0 eV."], "members": [{"member": "Co", "note": "Its flat form's atoms differ in height by 1.0 Å, so that form isn't a level layer. Its own record lists doubts.", "r²SCAN+rVV10": -1.73, "PBEsol": -2.35, "HSE06+D3(BJ)": -1.15}, {"member": "Ir", "note": "Its own record lists doubts.", "r²SCAN+rVV10": -2.13, "PBEsol": -1.48, "rev-vdW-DF2": -1.91, "HSE06+D3(BJ)": -2.14}, {"member": "Rh", "note": "Its flat form's atoms differ in height by 1.5 Å, so that form isn't a level layer. Its own record lists doubts.", "r²SCAN+rVV10": -1.55, "PBEsol": -0.8, "rev-vdW-DF2": -1.08, "HSE06+D3(BJ)": -1.47}], "agreement": {"margin": 0.05, "all methods": {"on_each_member's_sign": {"agree": 3, "disagree": 0}, "on_each_pair's_order": {"agree": 1, "disagree": 2}}, "PBEsol against r²SCAN+rVV10": {"on_each_member's_sign": {"agree": 3, "disagree": 0}, "on_each_pair's_order": {"agree": 2, "disagree": 1}, "mean_difference": 0.26, "mean_absolute_difference_as_percent_of_the_mean_size": 37.3, "mean_absolute_difference_in_changes_between_members_as_percent_of_their_mean_size": 236.2}, "HSE06+D3(BJ) against r²SCAN+rVV10": {"on_each_member's_sign": {"agree": 3, "disagree": 0}, "on_each_pair's_order": {"agree": 2, "disagree": 1}, "mean_difference": 0.217, "mean_absolute_difference_as_percent_of_the_mean_size": 12.4, "mean_absolute_difference_in_changes_between_members_as_percent_of_their_mean_size": 101.7}, "rev-vdW-DF2 against r²SCAN+rVV10": {"on_each_member's_sign": {"agree": 2, "disagree": 0}, "on_each_pair's_order": {"agree": 1, "disagree": 0}, "mean_difference": 0.345, "mean_absolute_difference_as_percent_of_the_mean_size": 18.8, "mean_absolute_difference_in_changes_between_members_as_percent_of_their_mean_size": 43.1}}}, {"quantity": "binding per atom, against lone adatoms, in eV", "methods_and_checks": ["Slab DFT in our DFT code, on the lowest flat and heaped clusters that a search with learned potentials and DFT found. Each semilocal method relaxed those, and any hybrid's or VASP's values are single points. A positive binding is a gain. One that breaks or much stretches a bond of the slab counts as reacted, and is used only where no other was found, or where most clusters react. A cluster is heaped if an atom sits on top of others, or stands over 1.2 Å above one and clearly further from the slab, so an upright one counts. Any other is called flat, and can be tilted, puckered or even three-dimensional. Either may be a saddle. This method missed our own marks against measurements. In r²SCAN+rVV10, dimers' binding on metals had a median error of 47% (0.09 eV; always guessing the measured median gives 34%), too strong in 6 of 14, with the right sign in 10 of 11 changes over 0.1 eV. Lone atoms' binding, nearly all on metals, had a median error of 26% (0.53 eV; always guessing the measured median gives 15%), too strong in 21 of 26, with the right sign in 48 of 62 changes over 0.1 eV. Whether the flat cluster of six is the lower gave the observed wetting in 50 of 59 pairs, and wrongly said 'wets' in 9 and 'does not wet' in 0, while guessing that metals alone are wetted gets 50. No nitride, silica or passivated face was among these. The search can miss a form's lowest cluster, and the slab, its mesh or a sheet's cell can be too small. A search of twice the effort from another seed, on 25 random pairs whose surface mostly stays intact, ended over 0.1 eV lower for 8 of 129 structures and as much higher for 1 (by at most 1.2 eV, or 11% of that one's binding against free atoms). It found 6 forms that the first hadn't, and missed 3. With a denser mesh (and a metal one layer thicker) or a wider sheet, the binding per atom of 12 clusters of four against free atoms moved by at most 0.09 eV (2%). Heaped less flat moved by at most 0.11 eV (10% of its mean size), but for one case whose new search missed the lowest heap, by 2.0 eV."], "members": [{"member": "Co", "note": "Its flat form's atoms differ in height by 1.0 Å, so that form isn't a level layer. Its own record lists doubts.", "r²SCAN+rVV10": 1.24, "PBEsol": 1.26, "rev-vdW-DF2": 1.25, "HSE06+D3(BJ)": 0.96}, {"member": "Cu", "note": "Its own record lists doubts.", "r²SCAN+rVV10": 1.44, "PBEsol": 1.44, "rev-vdW-DF2": 1.41, "HSE06+D3(BJ)": 1.33}, {"member": "Ir", "note": "Its own record lists doubts.", "r²SCAN+rVV10": 1.48, "PBEsol": 1.45, "rev-vdW-DF2": 1.55, "HSE06+D3(BJ)": 1.13}, {"member": "Mo", "note": "A reacted structure lies 0.5 eV lower in r²SCAN+rVV10. Its own record lists doubts.", "r²SCAN+rVV10": 2.54, "PBEsol": 3.84, "rev-vdW-DF2": 3.5, "HSE06+D3(BJ)": 2.22}, {"member": "Rh", "note": "Its flat form's atoms differ in height by 1.5 Å, so that form isn't a level layer. Its own record lists doubts.", "r²SCAN+rVV10": 1.08, "PBEsol": 1.05, "rev-vdW-DF2": 1.15, "HSE06+D3(BJ)": 0.69}, {"member": "Ru", "note": "In r²SCAN+rVV10 the lone adatom has sunk into the surface, while 6 of the 6 atoms of the cluster that the energies use lie over 1.5 Å higher. So its bindings against lone adatoms include the cost of bringing those up, and don't say how atoms bind when they meet on top of the surface. Its flat form's atoms differ in height by 1.5 Å, so that form isn't a level layer. Its own record lists doubts.", "r²SCAN+rVV10": 1.92, "PBEsol": 1.64, "rev-vdW-DF2": 1.88, "HSE06+D3(BJ)": 1.52}, {"member": "W", "note": "A reacted structure lies 1.0 eV lower in r²SCAN+rVV10. Its own record lists doubts.", "r²SCAN+rVV10": 3.87, "PBEsol": 4.43, "rev-vdW-DF2": 4.21, "HSE06+D3(BJ)": 3.58}], "agreement": {"margin": 0.04, "all methods": {"on_each_member's_sign": {"agree": 7, "disagree": 0}, "on_each_pair's_order": {"agree": 20, "disagree": 1}}, "PBEsol against r²SCAN+rVV10": {"on_each_member's_sign": {"agree": 7, "disagree": 0}, "on_each_pair's_order": {"agree": 20, "disagree": 0, "too_close_to_tell": 1}, "mean_difference": 0.22, "mean_absolute_difference_as_percent_of_the_mean_size": 16.4, "mean_absolute_difference_in_changes_between_members_as_percent_of_their_mean_size": 52.1}, "rev-vdW-DF2 against r²SCAN+rVV10": {"on_each_member's_sign": {"agree": 7, "disagree": 0}, "on_each_pair's_order": {"agree": 20, "disagree": 0, "too_close_to_tell": 1}, "mean_difference": 0.197, "mean_absolute_difference_as_percent_of_the_mean_size": 11.2, "mean_absolute_difference_in_changes_between_members_as_percent_of_their_mean_size": 33.2}, "HSE06+D3(BJ) against r²SCAN+rVV10": {"on_each_member's_sign": {"agree": 7, "disagree": 0}, "on_each_pair's_order": {"agree": 20, "disagree": 0, "too_close_to_tell": 1}, "mean_difference": -0.306, "mean_absolute_difference_as_percent_of_the_mean_size": 15.8, "mean_absolute_difference_in_changes_between_members_as_percent_of_their_mean_size": 10.0}}}, {"quantity": "energy per atom over the bulk metal, in eV", "methods_and_checks": ["Slab DFT in our DFT code, on the lowest flat and heaped clusters that a search with learned potentials and DFT found. Each semilocal method relaxed those, and any hybrid's or VASP's values are single points. A positive binding is a gain. One that breaks or much stretches a bond of the slab counts as reacted, and is used only where no other was found, or where most clusters react. A cluster is heaped if an atom sits on top of others, or stands over 1.2 Å above one and clearly further from the slab, so an upright one counts. Any other is called flat, and can be tilted, puckered or even three-dimensional. Either may be a saddle. This method missed our own marks against measurements. In r²SCAN+rVV10, dimers' binding on metals had a median error of 47% (0.09 eV; always guessing the measured median gives 34%), too strong in 6 of 14, with the right sign in 10 of 11 changes over 0.1 eV. Lone atoms' binding, nearly all on metals, had a median error of 26% (0.53 eV; always guessing the measured median gives 15%), too strong in 21 of 26, with the right sign in 48 of 62 changes over 0.1 eV. Whether the flat cluster of six is the lower gave the observed wetting in 50 of 59 pairs, and wrongly said 'wets' in 9 and 'does not wet' in 0, while guessing that metals alone are wetted gets 50. No nitride, silica or passivated face was among these. The search can miss a form's lowest cluster, and the slab, its mesh or a sheet's cell can be too small. A search of twice the effort from another seed, on 25 random pairs whose surface mostly stays intact, ended over 0.1 eV lower for 8 of 129 structures and as much higher for 1 (by at most 1.2 eV, or 11% of that one's binding against free atoms). It found 6 forms that the first hadn't, and missed 3. With a denser mesh (and a metal one layer thicker) or a wider sheet, the binding per atom of 12 clusters of four against free atoms moved by at most 0.09 eV (2%). Heaped less flat moved by at most 0.11 eV (10% of its mean size), but for one case whose new search missed the lowest heap, by 2.0 eV."], "members": [{"member": "Co", "note": "Its flat form's atoms differ in height by 1.0 Å, so that form isn't a level layer. Its own record lists doubts.", "r²SCAN+rVV10": 2.13, "PBEsol": 2.25, "rev-vdW-DF2": 2.09}, {"member": "Cu", "note": "Its own record lists doubts.", "r²SCAN+rVV10": 1.63, "PBEsol": 1.58, "rev-vdW-DF2": 1.41}, {"member": "Ir", "note": "Its own record lists doubts.", "r²SCAN+rVV10": 3.06, "PBEsol": 3.12, "rev-vdW-DF2": 2.94}, {"member": "Mo", "note": "A reacted structure lies 0.5 eV lower in r²SCAN+rVV10. Its own record lists doubts.", "r²SCAN+rVV10": 2.91, "PBEsol": 2.87, "rev-vdW-DF2": 2.76}, {"member": "Rh", "note": "Its flat form's atoms differ in height by 1.5 Å, so that form isn't a level layer. Its own record lists doubts.", "r²SCAN+rVV10": 2.48, "PBEsol": 2.64, "rev-vdW-DF2": 2.49}, {"member": "Ru", "note": "Its flat form's atoms differ in height by 1.5 Å, so that form isn't a level layer. Its own record lists doubts.", "r²SCAN+rVV10": 2.92, "PBEsol": 3.01, "rev-vdW-DF2": 2.85}, {"member": "W", "note": "A reacted structure lies 1.0 eV lower in r²SCAN+rVV10. Its own record lists doubts.", "r²SCAN+rVV10": 3.55, "PBEsol": 3.45, "rev-vdW-DF2": 3.29}], "agreement": {"margin": 0.04, "all methods": {"on_each_member's_sign": {"agree": 7, "disagree": 0}, "on_each_pair's_order": {"agree": 20, "disagree": 0, "too_close_to_tell": 1}}, "PBEsol against r²SCAN+rVV10": {"on_each_member's_sign": {"agree": 7, "disagree": 0}, "on_each_pair's_order": {"agree": 20, "disagree": 0, "too_close_to_tell": 1}, "mean_difference": 0.0343, "mean_absolute_difference_as_percent_of_the_mean_size": 3.3, "mean_absolute_difference_in_changes_between_members_as_percent_of_their_mean_size": 15.5}, "rev-vdW-DF2 against r²SCAN+rVV10": {"on_each_member's_sign": {"agree": 7, "disagree": 0}, "on_each_pair's_order": {"agree": 20, "disagree": 0, "too_close_to_tell": 1}, "mean_difference": -0.121, "mean_absolute_difference_as_percent_of_the_mean_size": 4.7, "mean_absolute_difference_in_changes_between_members_as_percent_of_their_mean_size": 15.5}}}]}